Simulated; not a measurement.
{"formula": "CaPt2Al", "space_group": "Pmmn", "property": "Bader charges", "method": {"name": "r²SCAN, with Bader's analysis of the density", "program": "our DFT code", "known_error": "In our tests on over 100 crystals, our DFT code's and VASP's mean charges of an element differed by 0.01 e in the median, and by about 0.3 e at most, in perchlorates, where our DFT code's match a calculation with all the electrons."}, "notes": ["A Bader charge is not an oxidation state: in a salt it's usually smaller, and in an alloy it also counts how the atoms share the space.", "Our own script averages the atoms' charges, and gives any maximum of the density on a bond between two like atoms of a non-metal or metalloid to those atoms.", "Electrons between the atoms, as in an electride, count as an atom's unless the density has a maximum there.", "The values leave out spin–orbit coupling."], "caution": "The crystal's structure or ground state is in some doubt; see the notes after the results.", "structure": {"origin_choice": 2, "cell": {"a": 4.253, "b": 6.803, "c": 5.575}, "sites": [["Ca", "2a", 0.25, 0.25, 0.1481], ["Pt", "4e", 0.25, 0.0498, 0.6498], ["Al", "2b", 0.25, 0.75, 0.3697]], "relaxed_in": "r²SCAN", "starting_structure": "a guess, made by putting other elements into a known structure and scaling its cell"}, "values": {"mean_charges_e": {"Ca": 1.46, "Pt": -1.72, "Al": 1.98}, "mean_basin_volumes_Å3": {"Ca": 13.9, "Pt": 29.6, "Al": 7.5}}, "ground_state": {"method": "r²SCAN", "program": "our DFT code", "energy_above_hull_meV_per_atom": 135, "magnetic_order": "none"}, "notes_on_the_results": {"notes": ["The remaining notes are on the crystal's structure and ground state.", "The crystal lies 135 meV per atom above another structure of this formula, one from our own calculations in space group R-3m."]}, "run_times": {"this_property": ["Our DFT code, r²SCAN single point with Bader charges (8 atoms, 560 k-points): 48 s on 4 vCPUs (AMD EPYC)."]}}